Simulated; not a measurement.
{"material": "F-43m BP(110) on P4mm BaTiO₃(110)", "family": "junctions of semiconductors and insulators", "design": {"substrate": "BaTiO3", "film": "BP", "fit": 1}, "method": "One abrupt interface between two stoichiometric slabs in vacuum, at 0 K, with the film strained to the substrate. Indices are on the axes of each space group's standard setting. Each crystal was relaxed beforehand in r²SCAN+rVV10 in VASP. The learned potential PET-MAD ranked its faces and endings, and with D3 chose the arrangement, and but for magnetic metals and some other magnets set the film's thinning and inner displacements and each slab's far face, which DFT holds as they are. r²SCAN+rVV10 in our DFT code (PAW, 480 eV, dipole correction) relaxed up to 6 Å on each side of the interface, and the same atoms of each slab alone, for up to three pairs of endings. The values are those of the pair with the highest work of separation less the cost of its two cuts, which is the potential's less what the bare slabs gain in DFT. Band edges are those of the unstrained bulk crystals in HSE06, plus any spin–orbit shift from r²SCAN in VASP, lined up by the atoms' potentials in each slab's middle, and followed to the interface along any field there.", "check_against_measurements": {"summary": "The valence offsets were compared with published measurements on 103 pairs, whatever face was measured, and the conduction offsets on 40, many of them derived from measured gaps. They were 0.91 and 0.93 eV off (root mean square). Half of the valence offsets were within 0.38 eV, but 19 missed by over 1 eV, and the worst by 3.9 eV. Sorted afterwards, those with a face that is said to be made neutral by a partly filled plane, or with a warning of a field, did no better than predicting no change, and those with a gap of over 6 eV were about 1.2 eV off. The work and the dipole are unchecked. About a fifth of the library was added after this comparison: most of its magnets, ordered alloys and semimetals, every crystal of over 24 atoms, and those with Pr, Nd or a noble gas.", "properties": {"valence offset": {"bar": "missed, with a mean error in a change of 0.92 eV, against a bar of 0.35 and 1.76 for predicting no change", "least_change_taken_as_resolved": "0.95 eV"}, "conduction offset": {"bar": "missed, with a mean error in a change of 0.70 eV, against a bar of 0.35 and 1.42 for predicting no change", "least_change_taken_as_resolved": "0.95 eV"}}}, "known_limit": "Our DFT code often warns that a k-mesh, which is shifted off Γ, lacks the crystal's symmetry. For 107 bulk crystals with that warning, the HSE06 gaps were within 0.1 eV of VASP's. Its effect on the slabs is untested.", "warnings": ["Nothing tests how far the two crystals would react in time, or whether this interface could be grown. Other faces, endings or oxygen contents can give very different values."], "caution": "Some of these results are doubtful; see the notes after them.", "substrate": {"formula": "BaTiO3", "space_group": "P4mm", "lattice_lengths_A": [3.976, 3.976, 4.038], "face": "(110)", "cells_in_the_ending": 1, "outer_planes_before_relaxing": "O, BaTiO at 1.4 Å, O₂ at 2.8 Å (the cut goes through a plane of O₂, and leaves it partly filled, with O)", "on_the_relaxed_bare_face": "each element's outermost atom lies at a depth of 0.0 Å for O, 1.0 Å for Ba and 1.3 Å for Ti", "hse06_gap_eV": 3.28, "r2scan_rvv10_gap_without_spin_orbit_coupling_eV": 2.21, "spin_orbit_coupling_included": true, "bare_ionisation_energy_eV": 6.94, "bare_electron_affinity_eV": 3.66}, "film": {"formula": "BP", "space_group": "F-43m", "lattice_lengths_A": [4.527, 4.527, 4.527], "face": "(110)", "cells_in_the_ending": 1, "outer_planes_before_relaxing": "BP, BP at 1.6 Å", "on_the_relaxed_bare_face": "each element's outermost atom lies at a depth of 0.0 Å for P and 0.5 Å for B", "note": "The lattice lengths are the unstrained crystal's, and the bare levels the strained film's.", "hse06_gap_eV": 1.95, "r2scan_rvv10_gap_without_spin_orbit_coupling_eV": 1.38, "spin_orbit_coupling_included": false, "bare_ionisation_energy_eV": 6.27, "bare_electron_affinity_eV": 4.32}, "fit": "3 cells of BP(110) on 2 of BaTiO₃(110), with [1-1-2] along [1-10], in 45.4 Å² and 154 atoms; the film is strained by +3.0% and +1.4% in the plane and −0.5% along its normal", "values": {"valence_offset_eV": 2.69, "conduction_offset_eV": 1.35, "work_of_separation_J_per_m2": 1.54, "shortest_distance_across_A": 1.44, "interface_dipole_eV": 2.02, "alignment": "staggered (type II), with the lower conduction edge in BaTiO₃ and the higher valence edge in BP"}, "standard_errors": {"valence_offset_eV": 0.2, "conduction_offset_eV": 0.2, "interface_dipole_eV": 0.2}, "definitions": {"valence_offset_eV": "The film's valence edge less the substrate's.", "conduction_offset_eV": "The film's conduction edge less the substrate's.", "work_of_separation_J_per_m2": "The energy to part the interface into two relaxed slabs, with the film still strained.", "shortest_distance_across_A": "The shortest distance between an atom of the substrate and one of the film.", "interface_dipole_eV": "How far joining raises the film's levels against the substrate's, from where a common vacuum level puts them.", "standard_errors": "Rough allowances for tied endings, a field in a slab, charge in r²SCAN's bands or a semimetal's gap on the k-mesh. They aren't statistical, and leave out the method's own error."}, "search": ["the learned potential PET-MAD, with D3's dispersion, relaxed 32 placings, and has a work of separation of 1.62 J/m² for this one", "BaTiO₃ ends, before relaxing and in one cell of its face, in O, BaTiO at 1.4 Å, O₂ at 2.8 Å (the cut goes through a plane of O₂, and leaves it partly filled, with O)", "BP ends, before relaxing and in one cell of its face, in BP, BP at 1.6 Å"], "other_endings": [], "bonding": "shortest distance across 1.44 Å (B–O, the film's atom first); contacts within 1.17 times their covalent radii and 0.7 Å of both atoms' shortest: B–O 4.4 per nm² at 1.44–1.46 Å, B–Ba 2.2 per nm² at 3.10 Å, P–Ba 4.4 per nm² at 3.16–3.18 Å", "structure": {"cell_A": [[0.0, 5.623, 0.0], [-8.076, 0.0, 0.0], [0.0, 0.0, 56.0]], "symbols": "O Ba Ti O O O Ba Ti O O O Ba Ti O O O Ba Ti O O O Ba Ti O O O Ba Ti O O O Ba Ti O O O Ba Ti O O O Ba Ti O O O Ba Ti O O O Ba Ti O O O Ba Ti O O O Ba Ti O O O Ba Ti O O B P B P B P B P B P B P B P B P B P B P B P B P B P B P B P B P B P B P B P B P B P B P B P B P B P B P B P B P B P B P B P B P B P B P B P B P B P B P B P B P B P B P", "substrate_atoms": 70, "positions_from_the_learned_potential_A": [[-2.06, 1.4, 7.22], [-4.04, 5.62, 8.24], [-1.98, 2.59, 8.49], [-0.07, 2.93, 8.4], [-2.08, 4.35, 9.73], [-2.05, 1.46, 9.89], [-4.02, 2.79, 11.24], [-1.93, 5.54, 11.2], [-0.09, 5.61, 11.2], [-2.06, 1.41, 12.62], [-2.06, 4.22, 12.62], [-4.03, 0.0, 14.03], [-1.95, 2.81, 14.03], [-0.08, 2.81, 14.03], [-2.06, 4.22, 15.44], [-2.06, 1.41, 15.44], [-4.03, 2.81, 16.84], [-1.95, 0.0, 16.84], [-0.08, 0.0, 16.84], [-2.06, 1.41, 18.25], [-2.06, 4.22, 18.25], [-4.03, 0.0, 19.65], [-1.95, 2.81, 19.65], [-0.08, 2.81, 19.65], [-2.06, 4.22, 21.11], [-2.06, 1.41, 21.09], [-4.02, 2.82, 22.41], [-1.92, 5.59, 22.45], [-0.08, 5.61, 22.49], [-2.02, 1.41, 23.87], [-2.06, 4.31, 23.95], [-4.02, 0.03, 25.29], [-1.98, 2.73, 25.14], [-0.15, 2.86, 25.28], [-2.31, 1.63, 26.65], [-6.1, 1.4, 7.22], [-0.0, 5.62, 8.24], [-6.02, 2.59, 8.49], [-4.11, 2.93, 8.4], [-6.12, 4.35, 9.73], [-6.09, 1.46, 9.89], [-8.06, 2.79, 11.24], [-5.97, 5.54, 11.2], [-4.13, 5.61, 11.2], [-6.1, 1.41, 12.62], [-6.1, 4.22, 12.62], [-8.06, 0.0, 14.03], [-5.99, 2.81, 14.03], [-4.12, 2.81, 14.03], [-6.1, 4.22, 15.44], [-6.1, 1.41, 15.44], [-8.06, 2.81, 16.84], [-5.99, 0.0, 16.84], [-4.12, 0.0, 16.84], [-6.1, 1.41, 18.25], [-6.1, 4.22, 18.25], [-8.06, 0.0, 19.65], [-5.99, 2.81, 19.65], [-4.12, 2.81, 19.65], [-6.1, 4.22, 21.1], [-6.1, 1.41, 21.12], [-8.05, 2.8, 22.47], [-6.0, 0.03, 22.47], [-4.16, 0.01, 22.51], [-6.18, 1.32, 24.03], [-6.15, 4.22, 23.93], [-0.03, 5.58, 25.54], [-5.92, 2.89, 25.18], [-4.11, 2.79, 25.04], [-5.77, 3.82, 26.76], [-2.09, 5.36, 48.33], [-2.9, 1.44, 48.78], [-2.22, 2.36, 47.11], [-2.93, 4.2, 47.09], [-2.22, 5.18, 45.49], [-2.9, 1.43, 45.5], [-2.22, 2.37, 43.91], [-2.9, 4.24, 43.91], [-2.22, 5.18, 42.31], [-2.9, 1.43, 42.31], [-2.22, 2.37, 40.72], [-2.9, 4.24, 40.72], [-2.22, 5.18, 39.13], [-2.9, 1.43, 39.13], [-2.22, 2.37, 37.53], [-2.9, 4.24, 37.53], [-2.22, 5.18, 35.94], [-2.9, 1.43, 35.94], [-2.22, 2.37, 34.35], [-2.9, 4.24, 34.35], [-2.22, 5.17, 32.74], [-2.91, 1.42, 32.74], [-2.23, 2.35, 31.14], [-2.91, 4.22, 31.14], [-2.27, 5.13, 29.5], [-2.92, 1.38, 29.54], [-2.2, 2.3, 27.94], [-2.93, 4.17, 27.86], [-7.48, 3.49, 48.33], [-0.21, 5.19, 48.78], [-7.61, 0.49, 47.11], [-0.24, 2.33, 47.09], [-7.6, 3.31, 45.49], [-0.21, 5.18, 45.5], [-7.61, 0.49, 43.91], [-0.21, 2.36, 43.91], [-7.61, 3.31, 42.31], [-0.21, 5.17, 42.31], [-7.61, 0.49, 40.72], [-0.21, 2.36, 40.72], [-7.61, 3.31, 39.13], [-0.21, 5.17, 39.13], [-7.61, 0.49, 37.53], [-0.21, 2.36, 37.53], [-7.61, 3.31, 35.94], [-0.21, 5.17, 35.94], [-7.61, 0.49, 34.35], [-0.21, 2.36, 34.35], [-7.6, 3.31, 32.78], [-0.22, 5.17, 32.76], [-7.62, 0.5, 31.18], [-0.21, 2.37, 31.2], [-7.56, 3.33, 29.65], [-0.26, 5.13, 29.59], [-7.46, 0.72, 28.42], [-0.22, 2.35, 28.18], [-4.79, 1.61, 48.33], [-5.59, 3.31, 48.78], [-4.92, 4.24, 47.11], [-5.62, 0.45, 47.09], [-4.91, 1.44, 45.49], [-5.59, 3.3, 45.5], [-4.91, 4.24, 43.91], [-5.6, 0.49, 43.91], [-4.91, 1.43, 42.31], [-5.6, 3.3, 42.31], [-4.91, 4.24, 40.72], [-5.6, 0.49, 40.72], [-4.91, 1.43, 39.13], [-5.6, 3.3, 39.13], [-4.91, 4.24, 37.53], [-5.6, 0.49, 37.53], [-4.91, 1.43, 35.94], [-5.6, 3.3, 35.94], [-4.91, 4.24, 34.35], [-5.6, 0.49, 34.35], [-4.92, 1.44, 32.76], [-5.6, 3.31, 32.76], [-4.91, 4.26, 31.17], [-5.6, 0.51, 31.17], [-4.9, 1.48, 29.59], [-5.59, 3.33, 29.59], [-5.04, 4.27, 27.94], [-5.62, 0.59, 27.99]], "relaxed_positions_A": [[-2.06, 1.4, 7.22], [-4.04, 5.62, 8.24], [-1.98, 2.59, 8.49], [-0.07, 2.93, 8.4], [-2.08, 4.35, 9.73], [-2.05, 1.46, 9.89], [-4.02, 2.79, 11.24], [-1.93, 5.54, 11.2], [-0.09, 5.61, 11.2], [-2.06, 1.41, 12.62], [-2.06, 4.22, 12.62], [-4.03, 0.0, 14.03], [-1.95, 2.81, 14.03], [-0.08, 2.81, 14.03], [-2.06, 4.22, 15.44], [-2.06, 1.41, 15.44], [-4.03, 2.81, 16.84], [-1.95, 0.0, 16.84], [-0.08, 0.0, 16.84], [-2.06, 1.41, 18.25], [-2.06, 4.22, 18.25], [-4.03, 0.0, 19.65], [-1.95, 2.81, 19.65], [-0.08, 2.81, 19.65], [-2.07, 4.22, 21.09], [-2.06, 1.4, 21.08], [-4.03, 2.82, 22.41], [-1.92, 5.59, 22.45], [-0.09, 5.61, 22.48], [-2.04, 1.41, 23.86], [-2.07, 4.31, 23.95], [-4.02, 0.03, 25.3], [-1.99, 2.73, 25.13], [-0.14, 2.86, 25.21], [-2.28, 1.62, 26.64], [-6.1, 1.4, 7.22], [-0.0, 5.62, 8.24], [-6.02, 2.59, 8.49], [-4.11, 2.93, 8.4], [-6.12, 4.35, 9.73], [-6.09, 1.46, 9.89], [-8.06, 2.79, 11.24], [-5.97, 5.54, 11.2], [-4.13, 5.61, 11.2], [-6.1, 1.41, 12.62], [-6.1, 4.22, 12.62], [-8.06, 0.0, 14.03], [-5.99, 2.81, 14.03], [-4.12, 2.81, 14.03], [-6.1, 4.22, 15.44], [-6.1, 1.41, 15.44], [-8.06, 2.81, 16.84], [-5.99, 0.0, 16.84], [-4.12, 0.0, 16.84], [-6.1, 1.41, 18.25], [-6.1, 4.22, 18.25], [-8.06, 0.0, 19.65], [-5.99, 2.81, 19.65], [-4.12, 2.81, 19.65], [-6.1, 4.22, 21.08], [-6.11, 1.41, 21.11], [-8.05, 2.8, 22.47], [-6.0, 0.03, 22.47], [-4.15, 0.01, 22.5], [-6.17, 1.32, 24.0], [-6.14, 4.22, 23.91], [-0.03, 5.59, 25.51], [-5.94, 2.89, 25.18], [-4.12, 2.79, 25.05], [-5.78, 3.84, 26.75], [-2.1, 5.37, 48.34], [-2.91, 1.45, 48.79], [-2.23, 2.37, 47.12], [-2.94, 4.21, 47.1], [-2.22, 5.19, 45.5], [-2.91, 1.43, 45.51], [-2.23, 2.37, 43.92], [-2.91, 4.24, 43.92], [-2.23, 5.19, 42.32], [-2.91, 1.43, 42.32], [-2.23, 2.37, 40.73], [-2.91, 4.24, 40.73], [-2.23, 5.19, 39.14], [-2.91, 1.43, 39.14], [-2.23, 2.37, 37.55], [-2.91, 4.24, 37.55], [-2.23, 5.19, 35.95], [-2.91, 1.43, 35.95], [-2.23, 2.37, 34.36], [-2.91, 4.24, 34.36], [-2.23, 5.17, 32.75], [-2.91, 1.43, 32.76], [-2.22, 2.35, 31.14], [-2.91, 4.22, 31.14], [-2.27, 5.12, 29.5], [-2.92, 1.38, 29.54], [-2.18, 2.28, 27.95], [-2.92, 4.15, 27.86], [-7.48, 3.49, 48.34], [-0.21, 5.19, 48.79], [-7.61, 0.49, 47.12], [-0.24, 2.33, 47.1], [-7.61, 3.32, 45.5], [-0.21, 5.18, 45.51], [-7.61, 0.5, 43.92], [-0.22, 2.37, 43.92], [-7.61, 3.31, 42.32], [-0.22, 5.18, 42.32], [-7.61, 0.5, 40.73], [-0.22, 2.37, 40.73], [-7.61, 3.31, 39.14], [-0.22, 5.18, 39.14], [-7.61, 0.5, 37.55], [-0.22, 2.37, 37.55], [-7.61, 3.31, 35.95], [-0.22, 5.18, 35.95], [-7.61, 0.5, 34.36], [-0.22, 2.37, 34.36], [-7.61, 3.31, 32.78], [-0.22, 5.18, 32.77], [-7.61, 0.51, 31.19], [-0.22, 2.37, 31.2], [-7.56, 3.33, 29.65], [-0.27, 5.13, 29.58], [-7.47, 0.72, 28.44], [-0.21, 2.37, 28.13], [-4.79, 1.62, 48.34], [-5.6, 3.32, 48.79], [-4.92, 4.24, 47.12], [-5.63, 0.46, 47.1], [-4.92, 1.44, 45.5], [-5.6, 3.31, 45.51], [-4.92, 4.25, 43.92], [-5.6, 0.49, 43.92], [-4.92, 1.44, 42.32], [-5.6, 3.31, 42.32], [-4.92, 4.25, 40.73], [-5.6, 0.49, 40.73], [-4.92, 1.44, 39.14], [-5.6, 3.31, 39.14], [-4.92, 4.25, 37.55], [-5.6, 0.49, 37.55], [-4.92, 1.44, 35.95], [-5.6, 3.31, 35.95], [-4.92, 4.25, 34.36], [-5.6, 0.49, 34.36], [-4.92, 1.44, 32.77], [-5.6, 3.31, 32.76], [-4.91, 4.27, 31.17], [-5.6, 0.51, 31.17], [-4.9, 1.48, 29.6], [-5.59, 3.34, 29.59], [-5.06, 4.28, 27.92], [-5.62, 0.6, 27.99]], "largest_force_eV_per_A": 0.02}, "notes_on_the_results": {"warnings": ["The slab of BaTiO₃ carries a field, by which its levels are put 0.21 eV lower at the interface than in its middle. The values are less sure for that.", "BaTiO₃'s bare levels, and so the dipole, are those of its partly filled plane, and may be far from a real surface's. So may the line-up, where the crystals hardly bond.", "In r²SCAN's narrower gaps the two crystals' bands overlap, so charge that passes between them may make the offsets too small.", "The joined cell has rearranged, moving an atom of O in BaTiO₃ by 2.5 Å, and another search could end elsewhere.", "Alone, the slab of BaTiO₃ has rearranged, moving an atom of O by 2.8 Å. Its bare levels are that slab's, and the work is measured against it."]}, "run_times": ["structure search with the learned potential PET-MAD and D3 (154 atoms): 577 s on 16 vCPUs (AMD EPYC).", "r²SCAN+rVV10 potentials and edges of a bulk crystal in our DFT code, 2 runs (2 to 5 atoms): 6 to 7 s each on 16 vCPUs (Intel Xeon).", "HSE06 band edges of a bulk crystal in our DFT code, 2 runs (2 to 5 atoms): 7 to 14 s each on 16 vCPUs (Intel Xeon).", "r²SCAN+rVV10 relaxation of a slab in our DFT code, 3 runs (70 to 154 atoms): 45 to 209 s each on 16 vCPUs (AMD EPYC, Intel Xeon).", "r²SCAN+rVV10 single point of a slab in our DFT code, 3 runs (70 to 154 atoms): 26 to 125 s each on 16 vCPUs (AMD EPYC)."]}